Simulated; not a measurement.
{"formula": "MoZnGa2", "space_group": "I4/mmm", "property": "Bader charges", "method": {"name": "r²SCAN, with Bader's analysis of the density", "program": "our DFT code", "known_error": "In our tests on over 100 crystals, our DFT code's and VASP's mean charges of an element differed by 0.01 e in the median, and by about 0.3 e at most, in perchlorates, where our DFT code's match a calculation with all the electrons."}, "notes": ["A Bader charge is not an oxidation state: in a salt it's usually smaller, and in an alloy it also counts how the atoms share the space.", "Our own script averages the atoms' charges, and gives any maximum of the density on a bond between two like atoms of a non-metal or metalloid to those atoms.", "Electrons between the atoms, as in an electride, count as an atom's unless the density has a maximum there."], "values": {"mean_charges_e": {"Mo": 0.14, "Zn": -0.02, "Ga": -0.06}, "mean_basin_volumes_Å3": {"Mo": 16.6, "Zn": 12.8, "Ga": 14.4}}, "structure": {"cell": {"a": 3.738, "c": 8.341}, "sites": [["Mo", "2a", 0, 0, 0], ["Zn", "2b", 0, 0, 0.5], ["Ga", "4d", 0, 0.5, 0.25]], "relaxed_in": "r²SCAN", "starting_structure": "a guess, made by putting other elements into another crystal's structure, and relaxing or resizing it with learned potentials"}, "ground_state": {"method": "r²SCAN", "program": "our DFT code", "energy_above_hull_meV_per_atom": 2, "magnetic_order": "none"}, "run_times": {"this_property": ["Our DFT code, r²SCAN single point with Bader charges (4 atoms, 3,888 k-points): 18 s on 4 vCPUs (AMD EPYC)."]}}